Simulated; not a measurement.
{"formula": "Cs3GdV2O8", "space_group": "P-3m1", "property": "refractive index and optical absorption", "method": {"name": "r²SCAN by independent particles, moved to HSE06's gap, without excitons, local fields, phonons or spin–orbit coupling", "program": "dft", "known_error": "We have no test on magnets, and in our tests on 54 other crystals with direct gaps over 1.2 eV, it missed the refractive index measured below the gap by 3% on average."}, "notes": ["In a magnet one shift for all transitions is crude, and those within an ion's own shell, which colour many such crystals, are missing. r²SCAN misplaces the f levels of Gd, so the transitions from or to them are unreliable.", "The onsets share the error of HSE06's gap. In our tests on 35 oxides of early transition metals to which it gave over 4 eV, HSE06's gap was always wider than the measured one, mostly an edge of absorption, by 1.0 eV on average.", "Coordinates of k are in the reciprocal axes of the conventional cell.", "The remaining notes are on the crystal's structure and ground state.", "In a wide-gap oxide of Ti, V, Nb, Ta, Mo or W, the gap in r²SCAN is typically 0 to 15% below the measured edge of absorption, by our tests.", "r²SCAN can choose the wrong magnetic order, or give one to a crystal that really has none."], "caution": "The crystal's structure or ground state is in some doubt; see the notes after the results.", "structure": {"cell": {"a": 6.135, "c": 8.337}, "sites": [["Cs", "1a", 0, 0, 0], ["Cs", "2d", "1/3", "2/3", 0.2731], ["Gd", "1b", 0, 0, 0.5], ["V", "2d", "1/3", "2/3", 0.7242], ["O", "2d", "1/3", "2/3", 0.9229], ["O", "6i", 0.1784, 0.8216, 0.6578]], "relaxed_in": "r²SCAN", "starting_structure": "a guess, made by putting other elements into another crystal's structure, and relaxing or resizing it with learned potentials"}, "values": {"refractive_index_at_long_wavelengths": 1.86, "electronic_permittivity": 3.45, "refractive_index_at_589_nm": 1.9, "refractive_index_at_589_nm_by_polarisation": {"across c": 1.89, "along c": 1.91}, "birefringence_at_long_wavelengths": 0.018, "birefringence_at_589_nm": 0.018, "abbe_number": 30, "onset_of_direct_absorption_at_1_per_μm_eV": 5.04, "onset_above_band_gap_eV": 0.15, "onset_of_direct_absorption_at_10_per_μm_eV": 5.26, "direct_absorption_at_589_nm_per_μm": 0, "efficiency_of_an_ideal_solar_cell_0.5_μm_thick_by_direct_absorption_percent": 0.0}, "ground_state": {"method": "r²SCAN", "program": "dft", "energy_above_hull_meV_per_atom": 0, "magnetic_order": "ferromagnetic", "kind_of_order_is_decided_in_this_method": false}, "notes_on_the_results": {"notes": ["Every transition is moved up by 1.16 eV, which makes the least direct gap 5.02 eV, as in HSE06. The band gap in HSE06 is 4.88 eV, and without phonons nothing is absorbed between the two.", "The transition across r²SCAN's least direct gap, at a point near k = (0, 0, 0.17), is weak: its Kane energy 2|p|²/m is 0.28 eV, as a mean over polarisations (0.19 across c and 0.46 along c). Several states lie at each end, and the Kane energy is summed over those at one end. The first transition at that point whose mean Kane energy is 1 eV or more lies 0.14 eV higher.", "The polarisations' onsets lie close together: their spread, from where one reaches 1 per μm to where all do, is 0.02 eV.", "Up to 12 eV, the mean ε₂, smoothed by 0.1 eV, has peaks of 4.0 at 5.7 eV, 3.1 at 6.4 eV and 4.7 at 9.3 eV.", "The remaining notes are on the crystal's structure and ground state.", "The magnetic order is undecided, since the lowest states are too close to rank with confidence.", "The gap depends on the order: in r²SCAN and on the same k-points, another state, with opposed spins and no net moment, has a gap that is 0.10 eV wider."]}, "run_times": {"this_property": ["HSE06 single point with band energies (14 atoms, 18 k-points, bands at 4 k-points, spin-polarised): 20 s on 16 vCPUs (AMD EPYC).", "r²SCAN single point with independent-particle optics (14 atoms, 144 k-points, 138 bands, k·p interpolation between the k-points, spin-polarised): 2.7 min on 4 vCPUs (Intel Xeon).", "r²SCAN single point with independent-particle optics (14 atoms, 144 k-points, 1 k-point for the optics, 51 empty bands, spin-polarised): 1.7 min on 4 vCPUs (Intel Xeon).", "Together these used 23 vCPU-minutes."]}}